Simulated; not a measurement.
{"material": "C2/m CuAl(10-1) on C2/c Y₂SiO₅(11-1)", "family": "metals on semiconductors and insulators", "design": {"substrate": "Y2SiO5", "film": "CuAl", "fit": 1}, "method": "One abrupt interface between two stoichiometric slabs in vacuum, at 0 K, with the film strained to the substrate. Indices are on the axes of each space group's standard setting. Each crystal was relaxed beforehand in r²SCAN+rVV10 in VASP. The learned potential PET-MAD ranked its faces and endings, and with D3 chose the arrangement, and but for magnetic metals and some other magnets set the film's thinning and inner displacements and each slab's far face, which DFT holds as they are. r²SCAN+rVV10 in our DFT code (PAW, 480 eV, dipole correction) relaxed up to 6 Å on each side of the interface, and the same atoms of each slab alone, for up to three pairs of endings. The values are those of the pair with the highest work of separation less the cost of its two cuts, which is the potential's less what the bare slabs gain in DFT. Band edges are those of the unstrained bulk crystals in HSE06, plus any spin–orbit shift from r²SCAN in VASP, lined up by the atoms' potentials in each slab's middle, and followed to the interface along any field there.", "check_against_measurements": {"summary": "The barriers were compared with published measurements on 249 pairs, whatever face was measured and with a pair's two barriers related by its measured gap, and were 0.45 eV off for electrons and 0.53 for holes (root mean square), with the largest misses on wide gaps. Their differences between two substrates under one metal beat predicting none, though for electrons only narrowly without the gaps of over 5 eV, but those between two metals on one substrate didn't: they were 0.44 eV off against 0.38, though 70% of those measured at 0.2 eV or more had the right sign. The works were compared with those of 62 pairs, mostly from liquid drops on ceramics or glass and then raised by 28% (the median by which the solid metals' calculated surface energies exceed their liquids' measured surface tensions), and were 0.76 J/m² too high on average, most of all on nitrides, SiC and diamond, and their differences were worse than predicting none (1.04 against 0.54 J/m²). The dipole is unchecked. Where two metals' barriers were calculated to differ by 0.65 eV or more, the measured difference was typically a third of that, so a ranking of metals is the calculation's, and may not hold in real contacts. The 25 electron barriers that were calculated at 0.6 eV or less, with 1.5 eV or more for holes, were 0.5 eV too low on average. About a fifth of the library was added after this comparison: most of its magnets, ordered alloys and semimetals, every crystal of over 24 atoms, and those with Pr, Nd or a noble gas. Eleven electron barriers with those metals, seven of them Cr's, were then 0.77 eV off, or 0.43 without Cr on BN, which was 2.2 eV too low. Three more were stopped unfinished.", "properties": {"electron barrier": {"bar": "missed, with an error in a change of substrate of 0.63 eV, against a bar of 0.40 and 1.31 for predicting no change", "least_change_taken_as_resolved": "0.65 eV"}, "hole barrier": {"bar": "missed, with an error in a change of substrate of 0.80 eV, against a bar of 0.40 and 1.71 for predicting no change", "least_change_taken_as_resolved": "0.8 eV"}}, "failed": {"a barrier's change between two metals on one substrate": "an error of 0.44 eV, against a bar of 0.40 and 0.38 for predicting no change", "work of separation": "an error in a change of 1.04 J/m², against a bar of 0.45 and 0.54 for predicting no change"}}, "known_limit": "Against measurements of liquid metals on crystals with a gap, this method's works of separation did worse than predicting no change. They are those of ideal, clean faces, and can be many times the measured ones, above all on diamond, SiC and nitrides. Our DFT code often warns that a k-mesh, which is shifted off Γ, lacks the crystal's symmetry. For 107 bulk crystals with that warning, the HSE06 gaps were within 0.1 eV of VASP's. Its effect on the slabs is untested.", "warnings": ["Only those faces of Y₂SiO₅ that have small cells were tried, so it may have one of lower energy.", "Nothing tests how far the two crystals would react in time, or whether this interface could be grown. Other faces, endings or oxygen contents can give very different values."], "caution": "Some of these results are doubtful; see the notes after them.", "substrate": {"formula": "Y2SiO5", "space_group": "C2/c", "lattice_lengths_A": [14.412, 6.704, 10.377], "face": "(11-1)", "cells_in_the_ending": 1, "outer_planes_before_relaxing": "YO₂, YSiO₃ at 0.9 Å, Y₂O at 1.6 Å, O₂ at 2.1 Å (the cut goes through a plane of YO₃, and leaves it partly filled, with YO₂)", "on_the_relaxed_bare_face": "each element's outermost atom lies at a depth of 0.0 Å for O, 0.3 Å for Y and 1.0 Å for Si", "hse06_gap_eV": 6.56, "r2scan_rvv10_gap_without_spin_orbit_coupling_eV": 5.42, "spin_orbit_coupling_included": true, "bare_ionisation_energy_eV": 6.91, "bare_electron_affinity_eV": 0.35}, "film": {"formula": "CuAl", "space_group": "C2/m", "lattice_lengths_A": [11.932, 4.062, 6.834], "face": "(10-1)", "cells_in_the_ending": 1, "outer_planes_before_relaxing": "Al, CuAl at 0.9 Å, Al at 1.3 Å, Cu₃Al at 2.1 Å", "on_the_relaxed_bare_face": "each element's outermost atom lies at a depth of 0.0 Å for Al and 0.8 Å for Cu", "note": "The lattice lengths are the unstrained crystal's, and the bare levels the strained film's.", "bare_work_function_eV": 4.34}, "fit": "2 cells of CuAl(10-1) on 1 of Y₂SiO₅(11-1), with [010] along [1-10], in 75.9 Å² and 208 atoms; the film is strained by −1.8% and −2.9% in the plane and +2.0% along its normal", "values": {"electron_barrier_eV": 1.49, "hole_barrier_eV": 5.07, "work_of_separation_J_per_m2": 1.54, "shortest_distance_across_A": 1.83, "interface_dipole_eV": 2.5}, "standard_errors": {}, "definitions": {"electron_barrier_eV": "The substrate's conduction edge less the Fermi level.", "hole_barrier_eV": "The Fermi level less the substrate's valence edge.", "work_of_separation_J_per_m2": "The energy to part the interface into two relaxed slabs, with the film still strained.", "shortest_distance_across_A": "The shortest distance between an atom of the substrate and one of the film.", "interface_dipole_eV": "How far joining raises the film's levels against the substrate's, from where a common vacuum level puts them."}, "search": ["the learned potential PET-MAD, with D3's dispersion, relaxed 48 placings of 3 pairs of endings, and has a work of separation of 1.75 J/m² for this one", "Y₂SiO₅ ends, before relaxing and in one cell of its face, in YO₂, YSiO₃ at 0.9 Å, Y₂O at 1.6 Å, O₂ at 2.1 Å (the cut goes through a plane of YO₃, and leaves it partly filled, with YO₂)", "CuAl ends, before relaxing and in one cell of its face, in Al, CuAl at 0.9 Å, Al at 1.3 Å, Cu₃Al at 2.1 Å"], "other_endings": ["in the same DFT with CuAl ending in Cu, Al at 0.3 Å, Cu₃Al at 1.1 Å, Al at 1.9 Å, which ranks 0.10 J/m² behind: electron barrier 2.07 eV, hole barrier 4.49 eV, dipole +1.86 eV and work of separation 1.47 J/m², with a bare work function of 4.28 eV for CuAl and Al–O nearest across (its joined cell's furthest atom, of Al, moved 0.99 Å)", "in the same DFT with CuAl ending in CuAl, Al at 0.5 Å, Cu₃Al at 1.3 Å, Al at 2.1 Å, which ranks 0.16 J/m² behind: electron barrier 2.21 eV, hole barrier 4.35 eV, dipole +1.87 eV and work of separation 1.37 J/m², with a bare work function of 4.42 eV for CuAl and Al–O nearest across (its joined cell's furthest atom, of O, moved 0.80 Å)"], "bonding": "shortest distance across 1.83 Å (Al–O, the film's atom first); contacts within 1.17 times their covalent radii and 0.7 Å of both atoms' shortest: Al–O 6.6 per nm² at 1.83–1.93 Å, Cu–Y 5.3 per nm² at 2.75–3.37 Å, Al–Y 1.3 per nm² at 3.13 Å", "structure": {"cell_A": [[7.948, 0.0, 0.0], [-0.104, 9.545, 0.0], [0.0, 0.0, 50.4]], "symbols": "O O Y O O Y O Si O Y Y O O O Si O O Si O O O Y Y O Si O Y O O Y O O O O Y O O Y O Si O Y Y O O O Si O O Si O O O Y Y O Si O Y O O Y O O O O Y O O Y O Si O Y Y O O O Si O O Si O O O Y Y O Si O Y O O Y O O O O Y O O Y O Si O Y Y O O O Si O O Si O O O Y Y O Si O Y O O Y O O Cu Al Cu Cu Al Cu Al Cu Al Al Cu Al Cu Cu Al Cu Al Cu Al Al Cu Al Cu Cu Al Cu Al Cu Al Al Cu Al Cu Cu Al Cu Al Cu Al Al Cu Al Cu Cu Al Cu Al Cu Al Al Cu Al Cu Cu Al Cu Al Cu Al Al Cu Al Cu Cu Al Cu Al Cu Al Al Cu Al Cu Cu Al Cu Al Cu Al Al", "substrate_atoms": 128, "positions_from_the_learned_potential_A": [[3.55, 8.67, 7.21], [0.92, 3.66, 7.39], [4.08, 6.62, 7.53], [0.16, 1.09, 8.31], [2.62, 1.52, 7.99], [1.41, 8.83, 8.08], [5.45, 4.92, 8.01], [1.23, 2.33, 8.23], [2.19, 6.56, 8.42], [4.39, 0.55, 8.79], [0.46, 5.21, 8.85], [7.53, 7.51, 8.85], [4.87, 7.45, 9.36], [5.33, 2.5, 9.36], [5.3, 4.13, 9.41], [1.17, 2.96, 9.78], [2.55, 8.98, 9.91], [6.35, 7.93, 9.9], [6.09, 9.52, 10.12], [6.7, 4.43, 10.27], [4.0, 4.66, 10.25], [3.17, 6.75, 10.77], [7.22, 1.97, 10.67], [1.36, 5.56, 10.93], [2.29, 0.06, 11.4], [6.56, 7.28, 11.37], [2.39, 3.55, 11.51], [0.72, 0.31, 11.56], [3.17, 1.41, 11.56], [7.48, 5.4, 12.18], [2.82, 8.43, 12.32], [0.4, 3.33, 12.45], [6.28, 1.48, 12.68], [3.73, 5.92, 12.84], [7.01, 8.9, 12.92], [3.51, 3.38, 13.53], [5.94, 4.47, 13.53], [4.28, 1.24, 13.56], [0.18, 7.06, 13.64], [4.36, 4.74, 13.77], [5.17, 8.8, 14.14], [7.34, 2.8, 14.33], [3.34, 7.6, 14.38], [2.6, 0.2, 14.69], [7.85, 0.33, 14.85], [0.32, 4.82, 15.04], [0.21, 6.44, 15.15], [4.05, 5.29, 15.29], [5.45, 1.88, 15.41], [1.34, 0.72, 15.55], [1.23, 2.35, 15.65], [1.64, 6.84, 15.84], [6.89, 6.97, 16.0], [6.05, 9.11, 16.31], [2.15, 4.36, 16.37], [4.22, 7.9, 16.56], [5.13, 2.43, 16.92], [1.37, 0.11, 17.05], [5.22, 5.93, 17.14], [3.56, 2.69, 17.16], [5.99, 3.79, 17.16], [2.38, 7.8, 17.77], [5.77, 1.24, 17.85], [3.21, 5.69, 18.01], [1.16, 3.86, 18.27], [6.56, 8.31, 18.44], [2.0, 1.74, 18.51], [6.33, 5.76, 19.12], [0.82, 6.86, 19.12], [7.1, 3.62, 19.15], [3.01, 9.44, 19.23], [7.19, 7.12, 19.36], [0.16, 1.64, 19.73], [2.22, 5.19, 19.92], [6.28, 0.44, 19.97], [5.43, 2.58, 20.28], [2.73, 2.71, 20.44], [3.15, 7.2, 20.63], [3.04, 8.83, 20.74], [6.87, 7.67, 20.88], [0.33, 4.26, 21.0], [4.17, 3.11, 21.14], [4.06, 4.73, 21.25], [4.47, 9.22, 21.43], [1.77, 9.35, 21.59], [1.03, 1.95, 21.9], [4.98, 6.75, 21.96], [7.15, 0.74, 22.15], [0.01, 4.81, 22.51], [4.19, 2.49, 22.65], [0.1, 8.31, 22.73], [6.39, 5.07, 22.75], [0.87, 6.17, 22.76], [5.31, 0.65, 23.36], [0.65, 3.63, 23.44], [6.04, 8.07, 23.6], [3.99, 6.21, 23.9], [1.54, 1.1, 24.09], [4.86, 4.12, 24.09], [1.17, 8.12, 24.75], [3.65, 9.15, 24.63], [1.94, 5.97, 24.71], [5.91, 2.25, 24.88], [2.11, 9.44, 24.95], [3.01, 4.03, 25.34], [5.04, 7.51, 25.48], [1.21, 2.79, 25.55], [0.32, 4.9, 25.95], [5.56, 5.1, 26.11], [5.89, 0.04, 26.38], [5.98, 1.66, 26.38], [2.04, 0.34, 26.52], [2.99, 6.66, 26.62], [7.02, 5.49, 26.8], [6.94, 7.12, 26.72], [7.52, 1.89, 26.94], [4.86, 2.33, 27.34], [3.77, 4.31, 27.43], [7.84, 9.12, 27.35], [2.15, 2.9, 27.67], [2.57, 7.11, 28.13], [7.08, 4.81, 28.29], [3.34, 0.98, 28.34], [1.06, 7.59, 28.5], [3.74, 8.18, 28.54], [0.33, 2.77, 28.92], [2.69, 5.69, 28.92], [1.3, 0.67, 29.11], [0.09, 0.29, 43.19], [0.07, 2.75, 42.75], [6.04, 1.48, 42.3], [2.05, 3.92, 42.06], [5.96, 8.63, 42.48], [6.0, 6.37, 41.86], [0.05, 5.15, 41.39], [0.02, 7.7, 41.24], [0.09, 0.57, 40.79], [6.05, 2.4, 40.07], [6.01, 4.97, 39.78], [5.98, 7.63, 39.66], [0.04, 6.29, 38.89], [0.01, 8.71, 38.73], [0.06, 3.94, 38.77], [0.09, 1.62, 38.58], [2.1, 0.32, 37.91], [2.06, 2.89, 37.63], [2.03, 5.42, 37.41], [0.03, 7.27, 36.64], [0.11, 0.25, 36.42], [0.08, 2.82, 36.14], [2.09, 1.5, 35.48], [2.06, 3.98, 35.34], [2.01, 8.74, 35.26], [2.05, 6.4, 35.19], [0.06, 5.1, 34.43], [0.04, 7.67, 34.2], [0.07, 0.71, 34.04], [2.1, 2.51, 33.32], [6.02, 5.1, 32.93], [5.97, 7.66, 32.7], [0.05, 6.31, 31.91], [0.02, 8.82, 32.03], [0.02, 3.98, 31.81], [0.01, 1.69, 31.9], [1.84, 0.49, 30.9], [2.1, 3.01, 31.05], [2.03, 5.34, 30.56], [7.83, 7.63, 29.97], [4.07, 0.29, 43.19], [4.04, 2.75, 42.75], [2.07, 1.48, 42.3], [6.02, 3.92, 42.06], [1.99, 8.63, 42.48], [2.02, 6.37, 41.86], [4.02, 5.15, 41.39], [4.0, 7.7, 41.24], [4.06, 0.57, 40.79], [2.07, 2.4, 40.07], [2.04, 4.97, 39.78], [2.01, 7.63, 39.66], [4.01, 6.29, 38.89], [3.99, 8.71, 38.73], [4.04, 3.94, 38.77], [4.07, 1.62, 38.58], [6.07, 0.32, 37.91], [6.04, 2.89, 37.63], [6.01, 5.42, 37.41], [4.01, 7.27, 36.64], [4.08, 0.25, 36.42], [4.05, 2.82, 36.14], [6.03, 1.52, 35.43], [6.03, 3.97, 35.32], [5.96, 8.74, 35.29], [6.01, 6.41, 35.21], [4.06, 5.08, 34.41], [3.99, 7.67, 34.17], [4.08, 0.64, 33.9], [5.95, 2.55, 33.21], [2.08, 5.04, 32.98], [2.05, 7.63, 32.58], [4.05, 6.37, 31.87], [4.0, 8.8, 31.71], [4.18, 4.03, 31.58], [4.02, 1.62, 31.61], [6.2, 0.38, 30.72], [6.04, 2.85, 30.75], [6.33, 5.26, 29.98], [5.05, 7.67, 29.79]], "relaxed_positions_A": [[3.55, 8.67, 7.21], [0.92, 3.66, 7.39], [4.08, 6.62, 7.53], [0.16, 1.09, 8.31], [2.62, 1.52, 7.99], [1.41, 8.83, 8.08], [5.45, 4.92, 8.01], [1.23, 2.33, 8.23], [2.19, 6.56, 8.42], [4.39, 0.55, 8.79], [0.46, 5.21, 8.85], [7.53, 7.51, 8.85], [4.87, 7.45, 9.36], [5.33, 2.5, 9.36], [5.3, 4.13, 9.41], [1.17, 2.96, 9.78], [2.55, 8.98, 9.91], [6.35, 7.93, 9.9], [6.09, 9.52, 10.12], [6.7, 4.43, 10.27], [4.0, 4.66, 10.25], [3.17, 6.75, 10.77], [7.22, 1.97, 10.67], [1.36, 5.56, 10.93], [2.29, 0.06, 11.4], [6.56, 7.28, 11.37], [2.39, 3.55, 11.51], [0.72, 0.31, 11.56], [3.17, 1.41, 11.56], [7.48, 5.4, 12.18], [2.82, 8.43, 12.32], [0.4, 3.33, 12.45], [6.28, 1.48, 12.68], [3.73, 5.92, 12.84], [7.01, 8.9, 12.92], [3.51, 3.38, 13.53], [5.94, 4.47, 13.53], [4.28, 1.24, 13.56], [0.18, 7.06, 13.64], [4.36, 4.74, 13.77], [5.17, 8.8, 14.14], [7.34, 2.8, 14.33], [3.34, 7.6, 14.38], [2.6, 0.2, 14.69], [7.85, 0.33, 14.85], [0.32, 4.82, 15.04], [0.21, 6.44, 15.15], [4.05, 5.29, 15.29], [5.45, 1.88, 15.41], [1.34, 0.72, 15.55], [1.23, 2.35, 15.65], [1.64, 6.84, 15.84], [6.89, 6.97, 16.0], [6.05, 9.11, 16.31], [2.15, 4.36, 16.37], [4.22, 7.9, 16.56], [5.13, 2.43, 16.92], [1.37, 0.11, 17.05], [5.22, 5.93, 17.14], [3.56, 2.69, 17.16], [5.99, 3.79, 17.16], [2.38, 7.8, 17.77], [5.77, 1.24, 17.85], [3.21, 5.69, 18.01], [1.16, 3.86, 18.27], [6.56, 8.31, 18.44], [2.0, 1.74, 18.51], [6.33, 5.76, 19.12], [0.82, 6.86, 19.12], [7.1, 3.62, 19.15], [3.01, 9.44, 19.23], [7.19, 7.12, 19.36], [0.16, 1.64, 19.73], [2.22, 5.19, 19.92], [6.28, 0.44, 19.97], [5.43, 2.58, 20.28], [2.73, 2.71, 20.44], [3.15, 7.2, 20.63], [3.04, 8.83, 20.74], [6.87, 7.67, 20.88], [0.33, 4.26, 21.0], [4.17, 3.11, 21.14], [4.06, 4.73, 21.25], [4.47, 9.22, 21.43], [1.77, 9.35, 21.59], [1.03, 1.95, 21.9], [4.98, 6.75, 21.96], [7.15, 0.74, 22.15], [0.01, 4.81, 22.51], [4.19, 2.49, 22.65], [0.1, 8.31, 22.73], [6.39, 5.07, 22.75], [0.87, 6.17, 22.76], [5.31, 0.65, 23.36], [0.65, 3.63, 23.44], [6.04, 8.07, 23.6], [3.99, 6.22, 23.88], [1.55, 1.12, 24.05], [4.86, 4.13, 24.14], [1.18, 8.14, 24.71], [3.65, 9.15, 24.59], [1.95, 5.98, 24.73], [5.93, 2.27, 24.84], [2.11, 9.46, 24.93], [3.01, 4.05, 25.33], [5.04, 7.52, 25.51], [1.22, 2.79, 25.57], [0.32, 4.9, 25.89], [5.56, 5.13, 26.11], [5.93, 0.04, 26.28], [5.98, 1.67, 26.35], [2.03, 0.39, 26.48], [2.98, 6.68, 26.61], [7.04, 5.51, 26.78], [6.97, 7.14, 26.66], [7.5, 1.92, 26.94], [4.81, 2.3, 27.25], [3.77, 4.31, 27.46], [7.86, 9.14, 27.35], [2.14, 2.92, 27.65], [2.56, 7.11, 28.13], [7.15, 4.85, 28.26], [3.34, 1.0, 28.39], [1.05, 7.6, 28.48], [3.72, 8.19, 28.53], [0.32, 2.79, 28.94], [2.67, 5.69, 28.92], [1.3, 0.67, 29.08], [0.06, 0.29, 43.22], [0.04, 2.75, 42.78], [6.01, 1.47, 42.34], [2.01, 3.92, 42.09], [5.93, 8.63, 42.51], [5.97, 6.37, 41.89], [0.02, 5.14, 41.42], [-0.01, 7.69, 41.27], [0.05, 0.56, 40.82], [6.01, 2.4, 40.1], [5.98, 4.97, 39.82], [5.95, 7.63, 39.7], [0.0, 6.29, 38.92], [-0.02, 8.71, 38.76], [0.03, 3.94, 38.81], [0.06, 1.61, 38.61], [2.06, 0.32, 37.94], [2.03, 2.89, 37.66], [2.0, 5.42, 37.44], [0.0, 7.26, 36.67], [0.07, 0.25, 36.45], [0.04, 2.82, 36.17], [2.06, 1.51, 35.48], [2.03, 3.98, 35.37], [1.97, 8.73, 35.31], [2.02, 6.4, 35.22], [0.02, 5.11, 34.47], [0.02, 7.65, 34.19], [0.03, 0.73, 34.06], [2.06, 2.51, 33.32], [5.98, 5.12, 32.96], [5.96, 7.65, 32.71], [0.02, 6.31, 31.9], [-0.03, 8.84, 32.04], [-0.01, 3.99, 31.82], [-0.01, 1.7, 31.9], [1.81, 0.51, 30.91], [2.08, 3.03, 31.04], [2.04, 5.38, 30.6], [7.81, 7.63, 29.98], [4.03, 0.29, 43.22], [4.01, 2.75, 42.78], [2.03, 1.47, 42.34], [5.99, 3.92, 42.09], [1.95, 8.63, 42.51], [1.99, 6.37, 41.89], [3.99, 5.14, 41.42], [3.96, 7.69, 41.27], [4.03, 0.56, 40.82], [2.04, 2.4, 40.1], [2.01, 4.97, 39.82], [1.98, 7.63, 39.7], [3.98, 6.29, 38.92], [3.95, 8.71, 38.76], [4.0, 3.94, 38.81], [4.03, 1.61, 38.61], [6.04, 0.32, 37.94], [6.01, 2.89, 37.66], [5.97, 5.42, 37.44], [3.98, 7.26, 36.67], [4.05, 0.25, 36.45], [4.02, 2.82, 36.17], [6.0, 1.53, 35.44], [6.0, 3.97, 35.33], [5.94, 8.74, 35.33], [5.97, 6.41, 35.24], [4.03, 5.11, 34.47], [3.96, 7.69, 34.15], [4.06, 0.68, 33.94], [5.95, 2.55, 33.2], [2.04, 5.02, 33.03], [2.0, 7.62, 32.55], [4.02, 6.38, 31.92], [3.96, 8.82, 31.73], [4.17, 4.04, 31.59], [4.0, 1.64, 31.64], [6.17, 0.4, 30.73], [6.03, 2.85, 30.7], [6.33, 5.24, 29.97], [5.0, 7.65, 29.83]], "largest_force_eV_per_A": 0.049}, "notes_on_the_results": {"warnings": ["Y₂SiO₅'s bare levels, and so the dipole, are those of its partly filled plane, and may be far from a real surface's. So may the line-up, where the crystals hardly bond.", "Alone, the slab of CuAl has rearranged, moving an atom of Al by 1.5 Å, much as in the joined cell. Its bare levels are that slab's, and the work is measured against it."]}, "run_times": ["structure search with the learned potential PET-MAD and D3 (208 atoms): 770 s on 16 vCPUs (AMD EPYC).", "r²SCAN+rVV10 potentials and edges of a bulk crystal in our DFT code (32 atoms): 22 s on 16 vCPUs (Intel Xeon).", "HSE06 band edges of a bulk crystal in our DFT code (32 atoms): 7 s on 60 vCPUs (AMD EPYC).", "r²SCAN+rVV10 relaxation of a slab in our DFT code, 7 runs (80 to 208 atoms): 67 to 937 s each on 16 vCPUs (AMD EPYC).", "r²SCAN+rVV10 single point of a slab in our DFT code, 3 runs (208 atoms): 274 to 372 s each on 60 vCPUs (AMD EPYC, Intel Xeon).", "r²SCAN+rVV10 single point of a slab in our DFT code, 4 runs (80 to 128 atoms): 69 to 103 s each on 16 vCPUs (AMD EPYC)."]}